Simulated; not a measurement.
{"property": "energy of a planar fault", "host": "Pt3Ti", "host_structure": "L1₂", "fault": "coherent twin boundary on (1 1 1)", "series": ["The coherent twin boundary on (1 1 1) in L1₂ crystals", "Planar faults in L1₂ Pt3Ti"], "definition": "The energy is the excess over the perfect crystal, for each unit of the fault's area. The crystal is mirrored across the boundary. A negative energy means that the faulted crystal lies below the perfect one.", "method": "r²SCAN, with plane waves and PAW, in a periodic cell of 64 atoms with no vacuum, and two boundaries in its 36 Å. The learned potential PET-MAD relaxed 4 shaken starts, and 4 in cells doubled in the plane. r²SCAN relaxed the ideal structure, the potential's lowest and a shake of the best, with the atoms and the cell's third vector free. No atom was added or removed. The plane waves faded out smoothly about a cutoff of 570 eV, with Gaussian smearing of 0.2 eV, and energies are taken to zero width. It was relaxed on 8×8×1 k-points, and its energy is on 15×15×3. The DFT code's search for lower electronic states ran on each final structure, on the coarser mesh, and included magnetic ones. PBEsol, RPBE and LDA repeated it as single points on r²SCAN's structures, at 330, 330 and 330 eV. The structures were scaled by 0.995 for PBEsol, 1.013 for RPBE and 0.988 for LDA, which brings the pure host to that functional's own volume. There is no spin–orbit coupling, and no vibration or temperature. Neighbours are listed out to 3.38 Å, or to 1.22 times the nearest one's distance if that is more.", "known_errors": "Boundaries of this sort haven't been checked against measurements. Cells half as long again moved 14 faults' energies by 1.2 mJ/m² (0.5%) on average, and at most by 9 (2.5%). A search with about three times the starts changed none of 19 boundaries drawn at random. A metal's expansion is an estimate, corrected by the finer mesh's stress and a guessed stiffness, and can differ by 0.05 Å from its relaxed structure's.", "fault_energy_mJ_per_m2": {"r2SCAN": -42.9, "PBEsol": -45.0, "RPBE": -42.0, "LDA": -47.1}, "agreement": "The methods agree on the sign. They span 5.1, or 12% of their mean size.", "at_the_fault_r2SCAN": {"energy_for_each_cell_of_the_plane_meV": -71.4, "area_of_that_cell_ang2": 26.63, "on_the_coarser_mesh_mJ_per_m2": -48.0, "expansion_along_the_normal_ang": 0.01, "nearest_inequivalent_atoms": [{"element": "Pt", "height_ang": -4.54, "neighbours_ang": "1 Ti at 2.757, 6 Pt at 2.768, 2 Ti at 2.773, 2 Pt at 2.776, 1 Ti at 2.843", "bader_charge_e": -0.55}, {"element": "Ti", "height_ang": -4.53, "neighbours_ang": "3 Pt at 2.764, 9 Pt at 2.773", "bader_charge_e": 1.7}, {"element": "Pt", "height_ang": -2.28, "neighbours_ang": "1 Ti at 2.764, 4 Pt at 2.766, 2 Ti at 2.774, 2 Pt at 2.779, 1 Ti at 2.786, 2 Pt at 2.789", "bader_charge_e": -0.57}, {"element": "Ti", "height_ang": -2.19, "neighbours_ang": "3 Pt at 2.714, 6 Pt at 2.774, 3 Pt at 2.843", "bader_charge_e": 1.7}, {"element": "Pt", "height_ang": 0.0, "neighbours_ang": "2 Ti at 2.714, 4 Pt at 2.772, 2 Ti at 2.773, 4 Pt at 2.789", "bader_charge_e": -0.6}, {"element": "Ti", "height_ang": 0.0, "neighbours_ang": "6 Pt at 2.773, 6 Pt at 2.786", "bader_charge_e": 1.7}]}, "starts_on_the_coarser_mesh_r2SCAN": [{"start": "the ideal structure", "atoms": 64, "energy_mJ_per_m2": -48.0, "sideways_move_from_the_ideal_ang": 0.0, "ended": "as the one given"}, {"start": "the potential's lowest", "atoms": 64, "energy_mJ_per_m2": -48.0, "sideways_move_from_the_ideal_ang": 0.0}, {"start": "a shake of the best", "atoms": 64, "energy_mJ_per_m2": -48.0, "sideways_move_from_the_ideal_ang": 0.0}], "perfect_crystal_r2SCAN": {"space_group": "Pm-3m (221)", "unstrained_cell_to_which_the_indices_refer": {"a_ang": 3.921, "b_ang": 3.921, "c_ang": 3.921, "alpha": 90.0, "beta": 90.0, "gamma": 90.0}, "bulk_modulus_at_fixed_shape_and_sites_GPa": 258, "atoms": [{"element": "Pt", "neighbours_ang": "8 Pt at 2.773, 4 Ti at 2.773", "bader_charge_e": -0.57}, {"element": "Ti", "neighbours_ang": "12 Pt at 2.773", "bader_charge_e": 1.7}]}, "structure_r2SCAN": {"space_group": "P6_3/mmc (194)", "cell_ang": [[5.545, 0.0, 0.0], [2.773, 4.802, 0.0], [0.0, 0.0, 36.24]], "atoms_ang": ["Ti 5.545 3.202 0.005", "Pt 1.386 0.800 0.005", "Pt 2.773 3.202 0.005", "Pt 4.159 0.800 0.005", "Ti 2.773 1.601 2.278", "Pt 6.931 4.002 2.267", "Pt 5.545 1.601 2.267", "Pt 4.159 4.002 2.267", "Ti 0.000 0.000 4.532", "Pt 4.157 2.400 4.525", "Pt 2.773 0.002 4.525", "Pt 1.388 2.400 4.525", "Ti 5.545 3.202 6.873", "Pt 1.390 0.802 6.782", "Pt 2.773 3.198 6.782", "Pt 4.156 0.802 6.782", "Pt 4.159 4.002 9.065", "Pt 5.545 1.601 9.065", "Pt 6.931 4.002 9.065", "Ti 2.773 1.601 9.065", "Pt 4.156 0.802 11.347", "Pt 2.773 3.198 11.347", "Pt 1.390 0.802 11.347", "Ti 5.545 3.202 11.256", "Pt 1.388 2.400 13.604", "Pt 2.773 0.002 13.604", "Pt 4.157 2.400 13.604", "Ti 0.000 0.000 13.597", "Pt 4.159 4.002 15.862", "Pt 5.545 1.601 15.862", "Pt 6.931 4.002 15.862", "Ti 2.773 1.601 15.851", "Pt 4.159 0.800 18.124", "Pt 2.773 3.202 18.124", "Pt 1.386 0.800 18.124", "Ti 5.545 3.202 18.124", "Pt 1.386 2.401 20.387", "Pt 2.773 0.000 20.387", "Pt 4.159 2.401 20.387", "Ti 0.000 0.000 20.398", "Pt 4.157 4.003 22.644", "Pt 5.545 1.599 22.644", "Pt 6.933 4.003 22.644", "Ti 2.773 1.601 22.652", "Pt 4.162 0.798 24.902", "Pt 2.773 3.205 24.902", "Pt 1.383 0.798 24.902", "Ti 5.545 3.202 24.993", "Pt 1.386 2.401 27.184", "Pt 2.773 0.000 27.184", "Pt 4.159 2.401 27.184", "Ti 0.000 0.000 27.184", "Ti 5.545 3.202 29.376", "Pt 1.383 0.798 29.467", "Pt 2.773 3.205 29.467", "Pt 4.162 0.798 29.467", "Ti 2.773 1.601 31.717", "Pt 6.933 4.003 31.724", "Pt 5.545 1.599 31.724", "Pt 4.157 4.003 31.724", "Ti 0.000 0.000 33.971", "Pt 4.159 2.401 33.982", "Pt 2.773 0.000 33.982", "Pt 1.386 2.401 33.982"]}, "run_times": ["r²SCAN relaxation of the perfect crystal, in the DFT code (4 atoms): 29 s on 8 vCPUs (AMD EPYC).", "a search of a boundary's structures on the learned potential PET-MAD (64 atoms): 57 s on 16 vCPUs (Intel Xeon).", "r²SCAN relaxation of a fault, with single points of it and of the perfect crystal, in the DFT code (64 atoms): 5,746 s on 16 vCPUs (AMD EPYC 9755).", "PBEsol search for the perfect crystal's volume, in the DFT code (4 atoms): 9 s on 8 vCPUs (Intel Xeon).", "PBEsol single points on r²SCAN's structures, in the DFT code (64 atoms): 1,718 s on 16 vCPUs (Intel Xeon Platinum 8259CL).", "RPBE search for the perfect crystal's volume, in the DFT code (4 atoms): 10 s on 8 vCPUs (Intel Xeon).", "RPBE single points on r²SCAN's structures, in the DFT code (64 atoms): 2,805 s on 16 vCPUs (Intel Xeon).", "LDA search for the perfect crystal's volume, in the DFT code (4 atoms): 8 s on 8 vCPUs (Intel Xeon).", "LDA single points on r²SCAN's structures, in the DFT code (64 atoms): 1,025 s on 16 vCPUs (Intel Xeon)."]}